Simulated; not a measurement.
{"property": "how strain changes a point defect's energies", "host": "monoclinic ZrO2", "formula": "ZrO2", "defect": "F on a site of O paired with Ga on a site of Zr", "symbol": "F_O–Ga_Zr", "method": "Plane-wave PAW DFT, in a supercell of 144 sites with one k-point away from Γ, Gaussian smearing of 0.01 eV and no symmetry, at 0 K and without vibrations, dispersion or spin–orbit coupling. Each charge starts from its own lowest site, structure and spin, which a search of many sites, rebonded shapes and random moves had found in r²SCAN and HSE06, without strain and with an older build. HSE06 relaxed the atoms to 0.005 eV/Å without strain, and to 0.01 at each strain of the series. DD-r²SCAN and r²SCAN each moved the atoms again, without strain. Each method has its own lattice and elastic constants, and its cutoff's middle is 510 eV in HSE06, 570 eV in DD-r²SCAN and 570 eV in r²SCAN. DD-r²SCAN is a dielectric-dependent global hybrid on r²SCAN, whose 20.6% of exact exchange is the inverse of r²SCAN's optical permittivity. Each relaxed cell was searched for lower electronic states. A strained one starts from the unstrained structure and magnetic order, so another form may come lower under strain. Dipoles come from the stress less the perfect supercell's, averaged over the defect's own symmetry. Charged formation energies have Kumagai and Oba's correction, with r²SCAN's static permittivity and its slope in the strain. Their dipoles take the band edge's own slope, in place of the program's estimated offset.", "known_error": "Against measurements, and as a share of their mean size, HSE06 missed the volumes of 12 dopants in Si, Ge, GaAs and diamond by 20% on average, the pressure shifts of 16 levels in Si, Ge, GaAs and InP by 19%, and the traceless dipoles of 6 defects in Si and diamond by 26%, with every clear sign right. Most of those levels' shifts are largely the band's own. No other host was checked, and so no oxide or nitride.", "definitions": "Strain and stress are positive in tension. The conventional cell's a lies along x and its b in the plane of x and y, and tensors are listed as xx, yy, zz, yz, xz and xy. The elastic dipole is minus the formation energy's slope in the strain, with the atoms' chemical potentials fixed. The relaxation volume is that energy's slope in the pressure, where 1 Å³ is 6.24 meV/GPa. It's the crystal's change of volume at a fixed number of sites. An atom's listed neighbours are only its nearest, and may leave out bonds that are over about a tenth longer. A charged defect's values depend on where its electrons go, and have the Fermi level tied to the valence band's top unless they name the conduction band. Where a strain splits either edge, dipoles and slopes take its mean, while the series takes the highest valence state and the lowest conduction one. Under biaxial strain the crystal is a film on the named plane with a free face, and under uniaxial stress a bar along the named direction with free sides, both by linear elasticity. The values hold only for the printed form and its copies under the host's symmetry. Any form on an unlike site or along an unlike bond wasn't strained, though it can lie close in energy and have slopes of the other sign.", "notes": ["By the search it can also take the charge +1 and +2, at which it wasn't strained.", "At a biaxial strain of -2% in HSE06, the charge -2 may have changed its form, as an atom moved 0.31 Å and its energy is 19 meV lower than the stresses account for."], "host_crystal": {"space_group": "P2_1/c", "a_b_c_Å": {"HSE06": [5.15, 5.197, 5.323], "DD-r²SCAN": [5.135, 5.199, 5.305], "r²SCAN": [5.153, 5.225, 5.33]}, "β_in_HSE06_degrees": 99.6, "volume_per_atom_Å3": {"HSE06": 11.71, "DD-r²SCAN": 11.65, "r²SCAN": 11.8}, "bulk_modulus_GPa": {"HSE06": 203, "DD-r²SCAN": 185, "r²SCAN": 176}, "elastic_constants_in_HSE06_GPa": {"C11": 344, "C12": 177, "C13": 107, "C15": 45, "C22": 393, "C23": 170, "C25": -6, "C33": 293, "C35": 1, "C44": 87, "C46": -10, "C55": 92, "C66": 130}, "band_gap_eV": {"HSE06": 5.3, "DD-r²SCAN": 6.02, "r²SCAN": 4.15}, "gap_under_pressure_meV_per_GPa": {"HSE06": -3.6, "DD-r²SCAN": 1.9, "r²SCAN": 0.8}, "dipole_to_add_per_unit_charge_for_the_conduction_band_in_HSE06_eV": [0.1, 3.7, -3.5, 0.0, -2.1, 0.0]}, "states": [{"charge": 0, "net_spin_μB": 0, "structure_in_HSE06": {"point_group_within_0.1_Å": "1", "in_words": "One Ga has 5 O at 1.90 to 2.05 Å, and lies 0.42 Å from a site of Zr, which in the perfect crystal has 7 neighbours at a mean 2.15 Å. One F has 2 Zr at 2.17 to 2.24 Å, 1 Ga at 2.36 Å and 1 O at 2.56 Å, and lies on a site of O, which in the perfect crystal has 3 neighbours at a mean 2.08 Å.", "nearest_atoms_Å": ["Ga 0.60 0.89 -0.49", "F -0.61 -0.86 0.52", "O -1.12 1.71 -0.52", "O 1.68 2.20 -1.48", "O -0.20 -0.05 -2.06", "O 1.25 1.94 1.09", "O 2.07 -0.41 -1.09", "Zr -2.41 -2.04 0.21", "Zr 0.17 -1.59 2.49", "O -1.57 -2.67 2.06"]}, "Bader_charges_and_volumes_in_HSE06": "Ga +2.05 e and 7.6 Å³; F -0.81 e and 12.4 Å³; the perfect host's O -1.36 e and 12.7 Å³; the perfect host's Zr +2.73 e and 9.8 Å³", "elastic_dipole_eV": {"HSE06": [-2.1, -5.2, 0.6, -3.3, 1.1, 0.5], "DD-r²SCAN": [-2.7, -6.7, 0.6, -3.3, 1.0, 0.3], "r²SCAN": [-2.2, -6.1, 0.8, -3.1, 1.0, 0.3]}, "relaxation_volume_Å3": {"HSE06": -1.2, "DD-r²SCAN": -1.0, "r²SCAN": -0.8}, "slopes_of_the_formation_energy": {"meV_per_%_of_biaxial_strain": {"(0 0 1)": {"HSE06": 84, "DD-r²SCAN": 103, "r²SCAN": 95}}, "meV_per_%_of_strain_under_uniaxial_stress": {"[1 0 0]": {"HSE06": 7, "DD-r²SCAN": 3, "r²SCAN": 2}}}}, {"charge": -2, "net_spin_μB": 0, "structure_in_HSE06": {"point_group_within_0.1_Å": "1", "in_words": "One Ga has 1 O at 2.07 Å, 3 O at 2.30 to 2.37 Å and 1 F at 2.35 Å, and lies 0.20 Å from a site of Zr, which in the perfect crystal has 7 neighbours at a mean 2.15 Å. One F has 2 Zr at 2.06 to 2.19 Å, 1 Ga at 2.35 Å and 1 O at 2.44 Å, and lies 0.19 Å from a site of O, which in the perfect crystal has 3 neighbours at a mean 2.08 Å. The host's other largest moves are O by 0.35 Å.", "nearest_atoms_Å": ["Ga 0.60 0.94 -0.39", "F -0.61 -0.91 0.42", "Zr -2.37 -1.93 0.09", "O -1.20 1.91 -0.71", "Zr 0.27 -1.44 2.35", "O -0.13 0.05 -2.38", "O 1.92 2.44 -1.63", "O 1.47 2.40 1.26", "O -1.51 -2.54 1.98", "O 2.48 -0.51 -1.51"]}, "Bader_charges_and_volumes_in_HSE06": "Ga +0.94 e and 14.5 Å³; F -0.81 e and 12.0 Å³", "elastic_dipole_eV": {"HSE06": [21.4, 12.7, 11.8, -1.3, 0.5, 3.4], "DD-r²SCAN": [22.1, 12.3, 14.2, -1.3, 0.2, 3.5], "r²SCAN": [20.3, 10.3, 12.3, -1.3, 0.2, 3.2]}, "relaxation_volume_Å3": {"HSE06": 12.4, "DD-r²SCAN": 15.2, "r²SCAN": 14.3}, "relaxation_volume_with_the_Fermi_level_at_the_conduction_band_Å3": {"HSE06": 13.5, "DD-r²SCAN": 14.6, "r²SCAN": 14.0}, "slopes_of_the_formation_energy": {"meV_per_%_of_biaxial_strain": {"(0 0 1)": {"HSE06": -228, "DD-r²SCAN": -200, "r²SCAN": -181}}, "meV_per_%_of_strain_under_uniaxial_stress": {"[1 0 0]": {"HSE06": -146, "DD-r²SCAN": -162, "r²SCAN": -151}}}}], "levels": [{"transition": "(0/-2)", "notes": ["In r²SCAN it lies outside the gap."], "above_the_valence_band_eV": {"HSE06": 5.04, "DD-r²SCAN": 5.61, "r²SCAN": 4.25}, "growth_of_its_distance_from_the_valence_band_meV_per_GPa": {"HSE06": 42, "DD-r²SCAN": 51, "r²SCAN": 47}, "growth_of_its_distance_from_the_conduction_band_meV_per_GPa": {"HSE06": -46, "DD-r²SCAN": -49, "r²SCAN": -46}}], "agreement_of_the_methods": "Each of the defect's volumes and slopes has 3 methods. Of the 8 that aren't close to zero, they agree on every sign, and their range is a median 17% of the largest size. They agree on the order of the charges' volumes.", "series_in_HSE06": {"hydrostatic_pressure": {"volume_change_%": [-1.5, 0.0, 1.5], "pressure_GPa": [2.91, 0.0, -3.05], "band_gap_eV": [5.294, 5.296, 5.311], "charge_0": {"change_in_formation_energy_meV": [-22, 0, 17], "mean_distance_from_Ga_to_its_5_nearest_O_Å": [1.984, 1.985, 1.986], "mean_distance_from_F_to_its_2_nearest_Zr_Å": [2.206, 2.205, 2.202]}, "charge_-2": {"change_in_formation_energy_meV": [249, 0, -227], "mean_distance_from_Ga_to_its_2_nearest_O_Å": [2.19, 2.186, 2.193], "mean_distance_from_F_to_its_2_nearest_Zr_Å": [2.121, 2.123, 2.129]}, "(0/-2)_above_the_valence_band_eV": [5.179, 5.044, 4.922]}, "biaxial_strain_on_(0 0 1)": {"strain_%": [-2.0, -1.0, 0.0, 1.0, 2.0], "stress_GPa": [-8.19, -4.09, 0.0, 3.97, 7.74], "volume_change_per_unit_strain": 1.05, "band_gap_eV": [5.553, 5.396, 5.296, 5.226, 5.17], "rise_of_the_valence_top_beyond_its_mean_slope_meV": [-42, -12, 0, -10, -36], "charge_0": {"change_in_formation_energy_meV": [-222, -99, 0, 68, 103], "mean_distance_from_Ga_to_its_5_nearest_O_Å": [1.977, 1.981, 1.985, 1.988, 1.992], "mean_distance_from_F_to_its_2_nearest_Zr_Å": [2.237, 2.222, 2.205, 2.189, 2.176]}, "charge_-2": {"change_in_formation_energy_meV": [294, 211, 0, -232, -470], "mean_distance_from_Ga_to_its_2_nearest_O_Å": [2.072, 2.145, 2.186, 2.211, 2.229], "mean_distance_from_F_to_its_2_nearest_Zr_Å": [2.147, 2.124, 2.123, 2.128, 2.132]}, "(0/-2)_above_the_valence_band_eV": [5.302, 5.199, 5.044, 4.894, 4.757]}, "uniaxial_stress_along_[1 0 0]": {"strain_%": [-1.0, 0.0, 1.0], "stress_GPa": [-2.3, 0.0, 2.43], "volume_change_per_unit_strain": 0.47, "band_gap_eV": [5.296, 5.296, 5.285], "charge_0": {"change_in_formation_energy_meV": [-7, 0, 6], "mean_distance_from_Ga_to_its_5_nearest_O_Å": [1.985, 1.985, 1.986], "mean_distance_from_F_to_its_2_nearest_Zr_Å": [2.21, 2.205, 2.2]}, "charge_-2": {"change_in_formation_energy_meV": [142, 0, -149], "mean_distance_from_Ga_to_its_2_nearest_O_Å": [2.192, 2.186, 2.185], "mean_distance_from_F_to_its_2_nearest_Zr_Å": [2.124, 2.123, 2.124]}, "(0/-2)_above_the_valence_band_eV": [5.118, 5.044, 4.966]}}, "run_times": ["HSE06 relaxation and search for lower states of the perfect supercell, in the DFT code (144 atoms): 37 s on one H200.", "HSE06 relaxation and search for lower states, in the DFT code, 3 runs (144 atoms): 35 to 61 s each on one H100.", "HSE06 relaxations and searches for lower states under strain of the perfect supercell, in the DFT code, 2 runs (144 atoms): 54 to 107 s each on one H100.", "HSE06 relaxations and searches for lower states under strain of the perfect supercell, in the DFT code (144 atoms): 51 s on one H200.", "HSE06 relaxations and searches for lower states under strain, in the DFT code, 2 runs (144 atoms): 210 to 230 s each on one H100.", "DD-r²SCAN relaxation and search for lower states of the perfect supercell, in the DFT code (144 atoms): 49 s on one H200.", "DD-r²SCAN relaxation and search for lower states, in the DFT code, 2 runs (144 atoms): 45 to 47 s each on one H100.", "r²SCAN relaxation and search for lower states of the perfect supercell, in the DFT code (144 atoms): 147 s on 8 vCPUs (AMD EPYC).", "r²SCAN relaxation and search for lower states, in the DFT code, 2 runs (144 atoms): 253 to 294 s each on 8 vCPUs (AMD EPYC 9755)."]}